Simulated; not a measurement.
{"formula": "Y6SeO12", "space_group": "R-3", "property": "effective masses", "method": {"name": "r²SCAN without spin–orbit coupling or phonons, as the bare bands' conductivity masses, averaged over each edge's carriers at 300 K", "program": "The DFT code and BoltzTraP2 26.3.1", "known_error": "We have no test on bands as narrow as its holes', whose masses depend strongly on the functional, and whose real carriers often hop as small polarons, while in our tests the electrons' masses of 12 semiconductors were 8% off HSE06's."}, "notes": ["A carrier's mass is the harmonic mean over directions.", "The distance to the next band is the least at one k-point, among the states within 0.1 eV of the edge.", "Coordinates of k are in the reciprocal axes of the conventional cell.", "The remaining notes are on the crystal's structure and ground state.", "The gap in r²SCAN is typically 20 to 30% too narrow, by our tests."], "values": {"electron_mass_mₑ": 1.1, "electron_masses_by_direction_mₑ": {"in the ab plane": 0.97, "along c": 1.6}, "electron_density_of_states_mass_mₑ": 1.1, "effective_density_of_conduction_states_at_300_K_per_cm3": 2.8e+19, "conduction_bottom_at": "Γ", "distance_to_the_next_conduction_band_eV": 2.67, "hole_mass_mₑ": 4.4, "hole_masses_by_direction_mₑ": {"in the ab plane": 3.5, "along c": 8.9}, "hole_density_of_states_mass_mₑ": 12, "effective_density_of_valence_states_at_300_K_per_cm3": 9.8e+20, "valence_top_at": "near k = (0.43, −0.41, 0.25)", "distance_to_the_next_valence_band_eV": 0.0}, "structure": {"cell": {"a": 9.664, "c": 9.29}, "sites": [["Y", "18f", 0.045, 0.2554, 0.6456], ["Se", "3a", 0, 0, 0], ["O", "18f", 0.0337, 0.2266, 0.4033], ["O", "18f", 0.0436, 0.1772, 0.8925]], "relaxed_in": "r²SCAN", "starting_structure": "a guess, made by putting other elements into another crystal's structure, and relaxing or resizing it with learned potentials"}, "ground_state": {"method": "r²SCAN", "program": "dft", "energy_above_hull_meV_per_atom": 8, "magnetic_order": "none"}, "run_times": {"this_property": ["r²SCAN single point with band energies, 5 runs (19 atoms, 54 k-points): from 9 s (bands at 46 k-points) to 33 s (bands at 320 k-points) on 16 vCPUs (AMD EPYC), summing to 88 s.", "r²SCAN single point with band energies (19 atoms, 54 k-points, bands at 1 k-point): 7 s on 4 vCPUs (AMD EPYC).", "BoltzTraP2, band interpolation and Boltzmann transport (19 atoms, 7 bands, 571 irreducible k-points): 6 s on 4 vCPUs (AMD EPYC).", "Together these used 24 vCPU-minutes."]}}